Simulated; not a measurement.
{"property": "nucleation of a metal on a surface: a small cluster, flat against heaped", "metal": "Pd", "atoms": 4, "substrate": "TiN(111), with a full layer of NH in the places of the next N", "series": ["Pd clusters on TiN(111), with a full layer of NH in the places of the next N, by the number of atoms", "Clusters of 4 atoms on TiN(111), with a full layer of NH in the places of the next N, by the metal", "Clusters of 4 Pd atoms, by the substrate"], "slab": "The slab was cut from the bulk crystal, with 7 atomic layers, of which 4 are Ti. The lowest 3 are held at the bulk's places. A held layer of O covers its back. Its cell has 120 atoms. The full, ordered layer is an idealised ending.", "method": "Plane-wave PAW DFT, with a dipole correction, a 3×3 k-mesh and 0.15 eV of Gaussian smearing, from which the energies are extrapolated to none. r²SCAN+rVV10 (cutoff 570 eV) chose the structures. RPBE (510 eV) and PBEsol (510 eV) relaxed those again wherever they give a value, with no wider search. All are on r²SCAN+rVV10's lattice. In the DFT code each final energy had a search for lower electronic states with collinear spins, which doesn't try every magnetic order. There is no spin–orbit, zero-point or thermal term, and no vibrations were calculated. The free atom is in each method's lowest state, which needn't be the real atom's.", "search": "The learned potentials PET-MAD-S v1.6.0 and PET-OMat-S v1.0.0 (with D3) and a third one relaxed 522 random, grown and altered starts, some of them as deep as the lone adatom, and any that split or came within 4.3 Å of its periodic image was dropped. r²SCAN+rVV10 at 450 eV on a 2×2 k-mesh shifted off Γ began to relax 28 of their low structures, and went on with 10, of which 4 had the full settings. A potential also chose some of the relaxations' steps, but every structure here ends on DFT's own forces (at most 0.06 eV/Å, or 0.08 in the other relaxed methods).", "definitions": "A cluster is heaped if an atom sits on top of others, or stands over 1.2 Å above one and clearly further from the slab, so an upright one counts. Any other is called flat, and can be tilted, puckered or even three-dimensional. Either may be a saddle. One under which a bond of the slab has parted counts apart, as reacted. Reactions, alloying and defects weren't searched for. But for their difference, the energies are of the lower of flat and heaped, and a positive binding is a gain.", "known_errors": "This method missed our own marks against measurements. In r²SCAN+rVV10, dimers' binding on metals had a median error of 47% (0.09 eV; always guessing the measured median gives 34%), too strong in 6 of 14, with the right sign in 10 of 11 changes over 0.1 eV. Lone atoms' binding, nearly all on metals, had a median error of 26% (0.53 eV; always guessing the measured median gives 15%), too strong in 21 of 26, with the right sign in 48 of 62 changes over 0.1 eV. Whether the flat cluster of six is the lower gave the observed wetting in 50 of 59 pairs, and wrongly said 'wets' in 9 and 'does not wet' in 0, while guessing that metals alone are wetted gets 50. No nitride, silica or passivated face was among these. A search of twice the effort from another seed, on 25 random pairs of this sort, ended over 0.1 eV lower for 8 of 129 structures and as much higher for 1 (by at most 1.2 eV, or 11% of that one's binding against free atoms). It found 6 forms that the first hadn't, and missed 3. With a denser mesh (and a metal one layer thicker) or a wider sheet, the binding per atom of 12 clusters of four against free atoms moved by at most 0.09 eV (2%). Heaped less flat moved by at most 0.11 eV (10% of its mean size), but for one case whose new search missed the lowest heap, by 2.0 eV.", "doubts": ["Bulk Pd is magnetic in r²SCAN+rVV10 and RPBE, which the real metal isn't.", "Some of these results are doubtful; see the notes after them."], "energies_eV": {"heaped less flat, for the whole cluster (positive if flat is lower)": {"r²SCAN+rVV10": -0.93, "RPBE": -0.53, "PBEsol": -1.19}, "binding per atom, against lone adatoms": {"r²SCAN+rVV10": 0.92, "RPBE": 1.03, "PBEsol": 0.89}, "binding of the last atom, against a lone adatom": {"r²SCAN+rVV10": 1.77, "RPBE": 1.7, "PBEsol": 1.77}, "energy per atom over the bulk metal": {"r²SCAN+rVV10": 2.02, "RPBE": 1.54, "PBEsol": 1.97}, "binding per atom, against free atoms": {"r²SCAN+rVV10": 2.42, "RPBE": 1.56, "PBEsol": 2.47}, "binding against two clusters, of 2 and 2 atoms": {"r²SCAN+rVV10": 2.63, "RPBE": 2.7, "PBEsol": 2.39}}, "agreement_on_the_sign": {"heaped less flat, for the whole cluster (positive if flat is lower)": "all 3 methods agree", "binding per atom, against lone adatoms": "all 3 methods agree"}, "structures_in_r²SCAN+rVV10": {"surface_cell_ang": [[10.35, 0.0], [-5.17, 8.96]], "flat": {"shape": "planar", "raised_atoms": 0, "distances_between_neighbours_ang": [2.53, 2.56, 2.56, 2.57, 2.57], "each_atom's_nearest_in_the_slab_ang": ["H 1.99", "H 1.90", "H 1.90", "H 1.99"], "heights_over_the_clean_slab's_highest_atom_but_H_ang": [3.02, 2.94, 2.94, 3.02], "largest_move_of_a_slab_atom_but_H_ang": 0.04, "bader_charge_e": -0.39, "atoms'_Hirshfeld_moments_muB": [0.3, 0.2, 0.2, 0.3], "moment_of_the_cell_muB": 1.1, "work_function_eV": 4.16, "binding_within_the_cluster_lifted_off_and_frozen_eV": 6.55, "binding_of_that_frozen_cluster_to_the_slab_eV": 2.21, "distance_to_its_periodic_image_ang": 5.9, "atoms_from_its_middle_ang": ["Pd -1.10 -0.63 0.04", "Pd 1.11 -1.93 -0.04", "Pd -1.11 1.93 -0.04", "Pd 1.10 0.63 0.04"], "nearest_slab_atoms_ang": ["H 1.17 -2.10 -1.94", "H -1.23 2.06 -1.94", "H 1.15 0.66 -1.95", "H -1.21 -0.70 -1.95", "N 1.25 -2.25 -3.00", "N -1.33 2.21 -3.00", "N 1.25 0.72 -3.01", "N -1.32 -0.77 -3.00"]}, "heaped": {"shape": "three-dimensional", "raised_atoms": 2, "distances_between_neighbours_ang": [2.51, 2.59, 2.59, 2.59, 2.6, 2.76], "each_atom's_nearest_in_the_slab_ang": ["H 2.61", "H 2.14, H 2.17, N 2.30, N 2.36", "H 2.79", "H 2.14, H 2.15, N 2.28, N 2.33"], "heights_over_the_clean_slab's_highest_atom_but_H_ang": [3.5, 1.74, 3.58, 1.74], "largest_move_of_a_slab_atom_but_H_ang": 0.09, "bader_charge_e": 0.0, "atoms'_Hirshfeld_moments_muB": [-0.6, -0.3, -0.5, -0.3], "moment_of_the_cell_muB": -1.8, "work_function_eV": 3.93, "binding_within_the_cluster_lifted_off_and_frozen_eV": 7.51, "binding_of_that_frozen_cluster_to_the_slab_eV": 2.18, "distance_to_its_periodic_image_ang": 7.8, "atoms_from_its_middle_ang": ["Pd -1.28 0.06 0.86", "Pd -0.04 -1.38 -0.90", "Pd 1.23 -0.06 0.94", "Pd 0.09 1.38 -0.90"], "nearest_slab_atoms_ang": ["H 1.84 -0.74 -1.69", "H -1.62 0.38 -1.71", "H 1.90 2.24 -1.68", "H -1.54 -2.76 -1.66", "N 1.46 2.05 -2.60", "N -1.17 -2.46 -2.58", "N -1.22 0.57 -2.65", "N 1.50 -0.97 -2.64", "H -1.17 3.58 -1.61", "Ti -0.29 -0.96 -3.62", "Ti -0.28 2.04 -3.64", "H 1.41 -3.89 -1.64", "N -1.16 3.55 -2.63"]}}, "lone_adatom": {"binding_against_the_free_atom_eV": {"r²SCAN+rVV10": 1.5, "RPBE": 0.53, "PBEsol": 1.58}, "in_r²SCAN+rVV10": {"each_atom's_nearest_in_the_slab_ang": ["H 2.18, H 2.21, H 2.24, N 2.34, N 2.41, N 2.49, Ti 2.62"], "heights_over_the_clean_slab's_highest_atom_but_H_ang": [1.66], "largest_move_of_a_slab_atom_but_H_ang": 0.11, "bader_charge_e": 0.07, "atoms'_Hirshfeld_moments_muB": [0.0], "moment_of_the_cell_muB": 0.0, "work_function_eV": 2.77}}, "free_atom's_unpaired_electrons": {"r²SCAN+rVV10": 0.0, "RPBE": 0.0, "PBEsol": 0.0}, "bulk_metal_cohesive_energy_eV": {"r²SCAN+rVV10": 4.44, "RPBE": 3.09, "PBEsol": 4.44}, "clean_slab_in_r²SCAN+rVV10": {"work_function_eV": 2.51}, "other_runs": "Those of the lone adatom, the clean slab and the other references are in this pair's record of two atoms, and each smaller cluster's in its own.", "notes_on_the_results": {"doubts": ["The flat cluster rests on top of the surface's caps, 1.2 Å higher than the foot of the heaped one, which reaches between them, so heaped less flat isn't a preference of shape. Starts at the lone adatom's depth left no lower intact flat one, though a flat one between them may have been missed.", "The lone adatom is only metastable. A separate search found one that stretches or opens a bond of the surface, and is more strongly bound by 0.23 eV in r²SCAN+rVV10 (13% of its binding) and 0.27 eV in RPBE (34% of its binding)."]}, "run_times": ["relaxations with a learned potential, and not DFT, 5 runs (124 atoms): 1 to 24 s each on one shared H100.", "search for a cluster's structures on the learned potential PET-MAD-S v1.6.0 (124 atoms): 789 s on 8 vCPUs (AMD EPYC).", "search for a cluster's structures on the learned potential PET-OMat-S v1.0.0 (124 atoms): 669 s on 8 vCPUs (AMD EPYC).", "r²SCAN+rVV10 points of a first look at a cluster, in the DFT code, 13 runs (124 atoms): 134 to 204 s each on 8 vCPUs (AMD EPYC 9755, Intel Xeon).", "r²SCAN+rVV10 points of a first look at a cluster (first steps chosen on PET-MAD-S v1.6.0, corrected to them), in the DFT code, 8 runs (124 atoms): 101 to 340 s each on 8 vCPUs (AMD EPYC, AMD EPYC 9755, Intel Xeon).", "r²SCAN+rVV10 points of a first look at a cluster (first steps chosen on PET-OMat-S v1.0.0, corrected to them), in the DFT code, 7 runs (124 atoms): 103 to 278 s each on 8 vCPUs (AMD EPYC, AMD EPYC 9755, Intel Xeon).", "r²SCAN+rVV10 points that relax a cluster, in the DFT code (124 atoms): 136 s on 8 vCPUs (Intel Xeon).", "r²SCAN+rVV10 points that relax a cluster (first steps chosen on PET-OMat-S v1.0.0, corrected to them), in the DFT code, 2 runs (124 atoms): 450 to 633 s each on 8 vCPUs (AMD EPYC, AMD EPYC 9755).", "r²SCAN+rVV10 points that relax a cluster, with the search for lower states (first steps chosen on PET-MAD-S v1.6.0, corrected to them), in the DFT code, 2 runs (124 atoms): 3,184 to 4,111 s each on 32 vCPUs (AMD EPYC 9755, Intel Xeon).", "r²SCAN+rVV10 points that relax a cluster, with the search for lower states, in the DFT code, 2 runs (124 atoms): 2,660 to 4,372 s each on 32 vCPUs (AMD EPYC 9755).", "search for a cluster's structures at the lone adatom's depth, on the learned potential PET-MAD-S v1.6.0 (124 atoms): 167 s on 16 vCPUs (Intel Xeon).", "search for a cluster's structures at the lone adatom's depth, on the learned potential PET-OMat-S v1.0.0 (124 atoms): 236 s on 16 vCPUs (AMD EPYC).", "RPBE points that relax a cluster, with the search for lower states (first steps chosen on PET-MAD-S v1.6.0, corrected to them), in the DFT code, 2 runs (124 atoms): 553 to 1,462 s each on 32 vCPUs (AMD EPYC, Intel Xeon).", "PBEsol points that relax a cluster, with the search for lower states (first steps chosen on PET-MAD-S v1.6.0, corrected to them), in the DFT code, 2 runs (124 atoms): 753 to 826 s each on 32 vCPUs (AMD EPYC 9755).", "r²SCAN+rVV10 single points of a cluster lifted off its slab, with the search for lower states, in the DFT code, 2 runs (4 atoms): 233 to 272 s each on 8 vCPUs (AMD EPYC 9755)."]}